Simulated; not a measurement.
{"film": "amorphous InGaZnO₄", "defect": "one H in an oxygen vacancy", "series": "Single H atoms in oxygen vacancies in amorphous InGaZnO₄, from site to site", "method": "Plane-wave PAW DFT in our DFT code, at the one k-point (¼, ¼, ¼) and at the film's own fixed lattice. r²SCAN found the structures, with the middle of a smooth cutoff at 330 eV in the searches and then at 540 eV. HSE06, DD-PBE0 and HISS are single points at those structures, at 510 eV. DD-PBE0 has 1/ε∞ = 0.276 of exact exchange, by the film's calculated ε∞, and HISS is a double range-separated hybrid. An even number of electrons was relaxed without spin, and then tested for a lower magnetic state in r²SCAN, but in the hybrids only at saddles with a narrow gap. \"HSE06, relaxed\" is no single point, but has each structure converged again in HSE06. At each charge DFT relaxed starting structures about the site, and for a full shell that stayed there a learned potential proposed more. The lowest form at the site was taken, which needn't be the lowest in the cell. Where hops were searched, it then settled, step by step, into any lower minimum that it reaches with its electrons kept, either over less than 0.2 eV or, if that minimum is no hop away, by a way no higher than its lowest hop. Values are for the settled form unless they say otherwise. Only forms with the H on metal were searched, and a hydroxyl beside trapped electrons may lie lower. Further electrons count as the defect's if a metal within 4.2 Å of the H has a good share of them, so their trap may be a new bond beside it. Some starts at −1 moved metals or an O by 1 to 3 Å to make room for one, and how fast such a form arises is unknown. The learned potential followed up only the first round of those starts, and only where that gave a new or lower form. A hop moves an O or H by over 1.5 Å to another site, or changes what an H is bonded to. It keeps any trapped electrons at every minimum and saddle on its way, and in r²SCAN has a barrier back of at least 0.15 eV. Its barrier is r²SCAN's highest saddle over the start, with no zero-point energy or correction for images. Where it has several, those within 0.1 eV of that one were tested too, and some lower ones, as where its prefactor is large. Its rate adds the waiting time over any of them that lengthens the wait by a quarter or more in some method. An untested one may still be the slowest. A rate is along that one way, and counts no time in any minimum but the start. A hop's end may fall further. A single hop may be undone, so these aren't the activation energies of diffusion. Climbing-image nudged elastic bands (NEBs) ran towards the likeliest neighbouring minima. A saddle was sought at each hump, and any that converged was relaxed down both sides, until saddles, or NEBs with no hump, joined the two ends, or a few rounds had run. The lowest hops found are given, with each sort of end in turn. Rates are from harmonic transition-state theory with quantum modes and no thermal expansion, times Skodje and Truhlar's tunnelling factor for a parabolic barrier. A prefactor is one saddle's rate divided by exp(−barrier/kT), so it includes the zero-point energy, which the barrier leaves out. Every method's rate has r²SCAN's prefactor, in which any other mode within 15 cm⁻¹ of zero counts as 15. The modes are the whole cell's, at the lower cutoff. Structures and charges are r²SCAN's. In, Ga and Zn count as bonded to O within 2.65, 2.35 and 2.5 Å, and to H within 2.45, 2.2 and 2.25. A bond to O is broken or made if it passes that by 0.15 Å on both sides. Coordinates are in Å from the O, the vacant site, the H or the middle of two H.", "film's_making": "The film is modelled by 8 cubic, periodic and stoichiometric cells of 168 atoms, with no surface and no hydrogen of their own. A learned potential cooled each from a melt, at 10 K/ps from 1,900 to 700 K, at no pressure. r²SCAN relaxed the cells to zero pressure, though a cube keeps a shear stress of about 1 GPa, and aged them: it put a vacancy (neutral, and +2) or a proton at each O, or a hydride beside each metal atom, relaxed, undid that and relaxed again, and kept any form that was over 0.04 eV lower with no O–O or metal–metal bond. A wider search can still find lower ones. A sputtered or ALD film isn't made so, and its structure may differ.", "known_errors": "At 34 sites r²SCAN's search was repeated with twice the effort and another seed. Of their 50 lowest barriers, 37 stayed within 0.05 eV. The rest moved by a median of 24%, and three several-fold, mostly as the defect began in another form. At the full cutoff and with opposite finite differences, 12 hops' r²SCAN prefactors moved by 0.08 of a decade (root mean square; 20%), but the harmonic approximation itself wasn't tested. Converged again in cells eight times as large, in r²SCAN at the lower cutoff, 61 barriers moved by 0.10 eV (root mean square; 12% of their mean), and most where the defect rearranges the film widely. Nine more had saddles whose filled level lay over r²SCAN's conduction edge or within 0.3 eV of it, and at least four of those ionised. Even with their electrons kept at the defect, the nine fell by 25% on average (17% in HSE06 at those structures), and two by over 75%. At the same structures, 31 r²SCAN barriers differed in VASP by 0.05 eV (root mean square; 6%). Against the RPA at the same structures, 36 barriers of defects with H were on average 12% lower in r²SCAN, and 7 to 8% in HSE06 and DD-PBE0, while HISS's scattered by 12%. For 24 of bare vacancies, the root mean square difference was 5% in HSE06 and DD-PBE0, 10% in r²SCAN and 14% in HISS.", "lab_check": "We found no measured barrier or rate that is known to be this defect's, so these values are unchecked. Models of films' anneals and transistors' drift that were built on like calculations have missed their tests against measurements.", "cell": {"atoms": "In24 Ga24 Zn24 O96", "side_Å": 12.92, "film's_density_g/cm³": 5.84}, "site": "cell 3, site 145 (Ga2Zn), an O that was chosen at random, apart from its cell's others, but its defect then led to a lower form of the cell, in which it needn't be a typical one", "charges": [{"charge": "+1", "start": {"vacant_O_site_in_the_perfect_film": {"its_metals_(and_how_many_O_each_has)": "Ga at 1.85 Å (4 O), Ga at 1.87 Å (5 O), Zn at 2.16 Å (5 O)", "Bader_charge_e": -1.3, "electron's_potential_energy_over_the_mean_at_O_eV": 0.36}, "hydrogen_is": "H on metal", "hydrogen": [{"nearest_O_Å": 2.774, "its_metals": "Ga at 1.57 Å (4 O)", "Bader_charge_e": -0.41}]}, "search": "36 relaxations at neighbouring places, 19 NEBs and 23 saddles", "ionising": "It can give electrons to the conduction band, as it becomes a hydroxyl. In r²SCAN the lowest such way found has its top 1.64 eV over the start. That is only an upper bound, and has no rate, since the band lies well over its true edge at this k-point.", "hops": [{"hop": "H moves among the metals", "saddles_on_the_way": 1, "H_moves_Å": [3.96], "film's_change": {"furthest_move": "Ga by 0.50 Å"}, "saddle": {"its_unstable_mode_moves_most": "H", "hydrogen": [{"nearest_O_Å": 2.704, "its_metals": "Zn at 1.57 Å (3 O)", "Bader_charge_e": -0.37}], "atoms_within_3.5_Å_of_the_moving_H_xyz": "H 0.00 0.00 0.00; Zn -1.17 0.53 0.90; O 0.81 1.03 2.37; O 0.42 0.45 -2.66; Zn 1.37 1.77 -1.66; O -2.73 0.37 -0.55; O 2.35 -1.36 -1.33; O -1.29 2.50 1.50; O 2.84 1.58 -0.39; O -2.07 -0.28 2.52; Zn 2.21 1.99 1.37; Ga 1.58 -0.51 2.92; Ga 1.39 -1.08 -2.88", "imaginary_wavenumber_cm⁻¹": 206}, "end": {"hydrogen_is": "H on metal", "hydrogen": [{"nearest_O_Å": 2.678, "its_metals": "Zn at 1.70 Å (4 O), Zn at 1.74 Å (4 O)", "Bader_charge_e": -0.45}]}, "end_over_the_start_eV": {"r²SCAN": 0.41, "HSE06": 0.46, "DD-PBE0": 0.47, "HISS": 0.55, "HSE06, relaxed": 0.47}, "barrier_eV": {"r²SCAN": 1.09, "HSE06": 1.18, "DD-PBE0": 1.2, "HISS": 1.28, "HSE06, relaxed": 1.18}, "barrier's_range_across_methods": {"eV": 0.19, "percent_of_their_mean": 16}, "zero-point_change_eV": -0.05, "rates": {"100 °C": {"prefactor_THz": 83.0, "log10_of_the_rate_per_second": {"r²SCAN": -0.8, "HSE06": -2.0, "DD-PBE0": -2.2, "HISS": -3.3, "HSE06, relaxed": -2.0}, "range_in_decades": 2.5, "H's_rate_over_D's": 1.5}, "250 °C": {"prefactor_THz": 71.0, "log10_of_the_rate_per_second": {"r²SCAN": 3.4, "HSE06": 2.5, "DD-PBE0": 2.3, "HISS": 1.6, "HSE06, relaxed": 2.5}, "range_in_decades": 1.8, "H's_rate_over_D's": 1.4}, "400 °C": {"prefactor_THz": 66.0, "log10_of_the_rate_per_second": {"r²SCAN": 5.7, "HSE06": 5.0, "DD-PBE0": 4.9, "HISS": 4.3, "HSE06, relaxed": 5.0}, "range_in_decades": 1.4, "H's_rate_over_D's": 1.3}}}, {"hop": "from H on metal to a hydroxyl", "saddles_on_the_way": 1, "H_moves_Å": [2.07], "film's_change": {"furthest_move": "Ga by 0.45 Å", "bonds_broken": "1 Ga–O"}, "saddle": {"its_unstable_mode_moves_most": "H", "hydrogen": [{"nearest_O_Å": 1.384, "next_O_Å": 2.49, "between_those_O_Å": 2.73, "nearest_O's_metals": "In at 2.10 Å (6 O), In at 2.11 Å (6 O), In at 2.30 Å (6 O)", "its_metals": "Ga at 1.65 Å (3 O)", "Bader_charge_e": 0.05}], "atoms_within_3.5_Å_of_the_moving_H_xyz": "H 0.00 0.00 0.00; O -1.29 -0.47 -0.21; Ga 1.05 -1.09 0.64; O -0.22 -1.11 2.22; In -1.52 0.81 -1.88; O 0.71 -2.53 -0.59; O 0.10 -0.71 -2.65; O -0.30 1.97 1.98; Zn 0.41 2.88 0.42; Ga 0.34 0.52 2.92; In -2.38 -1.00 1.50; In -1.12 -2.19 -1.72; O -0.66 2.67 -1.23; Zn 1.80 -1.85 -2.35", "imaginary_wavenumber_cm⁻¹": 1361}, "end": {"hydrogen_is": "a hydroxyl", "hydrogen": [{"nearest_O_Å": 0.978, "next_O_Å": 2.15, "between_those_O_Å": 2.66, "nearest_O's_metals": "In at 2.14 Å (6 O), In at 2.14 Å (6 O), In at 2.44 Å (6 O)", "Bader_charge_e": 0.53}], "trapped_electrons": {"of_the_highest_filled_level": "Ga with 3 O has 31% (and gains 0.87 e)"}}, "end_over_the_start_eV": {"r²SCAN": 1.24, "HSE06": 1.3, "DD-PBE0": 1.37, "HISS": 1.56, "HSE06, relaxed": 1.25}, "barrier_eV": {"r²SCAN": 1.85, "HSE06": 1.96, "DD-PBE0": 2.01, "HISS": 2.18, "HSE06, relaxed": 1.96}, "barrier's_range_across_methods": {"eV": 0.34, "percent_of_their_mean": 17}, "zero-point_change_eV": -0.06, "rates": {"100 °C": {"prefactor_THz": 670.0, "log10_of_the_rate_per_second": {"r²SCAN": -10.1, "HSE06": -11.7, "DD-PBE0": -12.3, "HISS": -14.7, "HSE06, relaxed": -11.7}, "range_in_decades": 4.6, "H's_rate_over_D's": 4.1}, "250 °C": {"prefactor_THz": 210.0, "log10_of_the_rate_per_second": {"r²SCAN": -3.5, "HSE06": -4.6, "DD-PBE0": -5.1, "HISS": -6.7, "HSE06, relaxed": -4.6}, "range_in_decades": 3.2, "H's_rate_over_D's": 2.2}, "400 °C": {"prefactor_THz": 140.0, "log10_of_the_rate_per_second": {"r²SCAN": 0.3, "HSE06": -0.5, "DD-PBE0": -0.9, "HISS": -2.2, "HSE06, relaxed": -0.6}, "range_in_decades": 2.5, "H's_rate_over_D's": 1.8}}, "notes": ["At the end, in r²SCAN, the highest filled level lies over the conduction edge or within 0.3 eV of it, so in a larger cell the band may take its electrons."]}, {"hop": "H moves among the metals", "saddles_on_the_way": 1, "H_moves_Å": [2.77], "film's_change": {"furthest_move": "O by 0.55 Å", "move_over_0.5_Å": "1 O"}, "saddle": {"its_unstable_mode_moves_most": "H", "hydrogen": [{"nearest_O_Å": 2.421, "its_metals": "In at 1.88 Å (6 O)", "Bader_charge_e": -0.42}], "atoms_within_3.5_Å_of_the_moving_H_xyz": "H 0.00 0.00 0.00; In -1.85 -0.36 0.00; Zn -0.15 1.15 -2.09; O -1.54 1.72 0.75; O -0.51 -2.18 -1.07; O 1.65 1.54 -1.51; Zn -0.23 1.83 2.16; O -1.67 -1.89 1.62; O -2.14 0.05 -2.10; Ga 2.60 0.00 -1.79; Zn 0.08 -1.77 -2.84; Zn 1.22 -3.09 -0.70; O 2.03 -1.74 -2.17", "imaginary_wavenumber_cm⁻¹": 360}, "end": {"hydrogen_is": "H on metal", "hydrogen": [{"nearest_O_Å": 2.403, "its_metals": "Zn at 1.65 Å (3 O), In at 2.07 Å (6 O)", "Bader_charge_e": -0.43}]}, "end_over_the_start_eV": {"r²SCAN": 1.84, "HSE06": 1.88, "DD-PBE0": 1.89, "HISS": 1.95, "HSE06, relaxed": 1.88}, "barrier_eV": {"r²SCAN": 2.1, "HSE06": 2.15, "DD-PBE0": 2.16, "HISS": 2.27, "HSE06, relaxed": 2.15}, "barrier's_range_across_methods": {"eV": 0.17, "percent_of_their_mean": 8}, "zero-point_change_eV": -0.06, "rates": {"100 °C": {"prefactor_THz": 90.0, "log10_of_the_rate_per_second": {"r²SCAN": -14.4, "HSE06": -15.1, "DD-PBE0": -15.3, "HISS": -16.7, "HSE06, relaxed": -15.1}, "range_in_decades": 2.3, "H's_rate_over_D's": 1.9}, "250 °C": {"prefactor_THz": 64.0, "log10_of_the_rate_per_second": {"r²SCAN": -6.4, "HSE06": -6.9, "DD-PBE0": -7.0, "HISS": -8.1, "HSE06, relaxed": -6.9}, "range_in_decades": 1.6, "H's_rate_over_D's": 1.6}, "400 °C": {"prefactor_THz": 54.0, "log10_of_the_rate_per_second": {"r²SCAN": -2.0, "HSE06": -2.3, "DD-PBE0": -2.5, "HISS": -3.3, "HSE06, relaxed": -2.4}, "range_in_decades": 1.2, "H's_rate_over_D's": 1.5}}}]}], "note_on_the_runs": "A run of rough relaxations has up to four, with the time of all and the steps of the longest.", "run_times": ["rough r²SCAN relaxations of a search, in our DFT code, 41 runs (168 atoms): 197 to 729 s each on 8 vCPUs (AMD EPYC).", "rough r²SCAN bands, with their saddles and descents, in our DFT code, 65 runs (168 atoms): 105 to 2,886 s each on 8 vCPUs (AMD EPYC).", "r²SCAN saddle search and single point, in our DFT code, 4 runs (168 atoms): 293 to 341 s each on 8 vCPUs (AMD EPYC).", "single points in HSE06, DD-PBE0, HISS, with the search for lower states, in our DFT code, 6 runs (168 atoms): 37 to 111 s each on one H200.", "HSE06 saddle search and single point, in our DFT code, 3 runs (168 atoms): 27 to 35 s each on one H200.", "r²SCAN relaxation and single point, in our DFT code, 3 runs (168 atoms): 266 to 440 s each on 8 vCPUs (AMD EPYC).", "HSE06 relaxation and single point, in our DFT code, 3 runs (168 atoms): 20 to 28 s each on one H200.", "the whole cell's rough r²SCAN force constants, by finite differences, in our DFT code, 4 runs (168 atoms): 165 to 192 s each on one H200."]}